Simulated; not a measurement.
{"formula": "Ti6IrGe2", "space_group": "P-62m", "property": "plasma frequency and Fermi velocity", "method": {"name": "r²SCAN", "program": "The DFT code and BoltzTraP2 26.3.1", "known_error": "In our tests on 28 metals, its plasma frequencies missed the measured ones by 13% in the median and were mostly too high, most of all in the magnets Fe and FeSn, at 1.7 and 2.6 times the measured."}, "notes": ["BoltzTraP2 interpolated the bands from 5752 irreducible k-points. The sums over the Fermi surface are at 300 K, without spin–orbit coupling, averaged over magnetic domains. The plasma frequency is Drude's, unscreened. All electrons are taken to have one mean free path λ, which isn't calculated. Correlations that make electrons heavier are left out.", "These are the figures of the magnetic order that is given, and can change much with that order.", "The remaining notes are on the crystal's structure and ground state.", "r²SCAN can give a metal moments that are too large, or that the real one lacks, and can choose the wrong order."], "values": {"plasma_frequency_eV": 2.36, "rms_fermi_velocity_1e5_m_per_s": 2.54, "resistivity_times_mean_free_path_1e-16_ohm_m2": 25.1, "lowest_plasma_frequency_eV": 1.8, "highest_plasma_frequency_eV": 3.2, "resistivity_times_mean_free_path_along_best_axis_1e-16_ohm_m2": 16.1, "resistivity_times_mean_free_path_along_worst_axis_1e-16_ohm_m2": 35.1}, "structure": {"cell": {"a": 7.221, "c": 3.266}, "sites": [["Ti", "3f", 0.4058, 0, 0], ["Ti", "3g", 0.7356, 0, 0.5], ["Ir", "1a", 0, 0, 0], ["Ge", "2d", "1/3", "2/3", 0.5]], "relaxed_in": "r²SCAN", "starting_structure": "a guess, made by putting other elements into a known structure and scaling its cell"}, "ground_state": {"method": "r²SCAN", "program": "dft", "energy_above_hull_meV_per_atom": 67, "magnetic_order": "antiferromagnetic"}, "notes_on_the_results": {"notes": ["The plasma frequency is 1.80 eV in the ab plane and 3.20 along c, with a root mean square of 2.36. On their own k-mesh, these sums have 0.54 states per eV and atom at the Fermi level.", "The resistivity times λ is 35.1 × 10⁻¹⁶ Ω m² in the ab plane and 16.1 along c, with a harmonic mean of 25.1."]}, "run_times": {"this_property": ["r²SCAN single point with band energies, 27 runs (18 atoms, 392 k-points, spin-polarised): from 61 s (bands at 58 k-points) to 3.4 min (bands at 479 k-points) on 16 vCPUs (AMD EPYC), summing to 75 min.", "BoltzTraP2, band interpolation and Boltzmann transport, 5 runs (18 atoms, 26 bands): from 6 s (320 irreducible k-points) to 42 s (2,184 irreducible k-points) on 4 vCPUs (AMD EPYC), summing to 76 s.", "BoltzTraP2, band interpolation and Boltzmann transport (18 atoms, 26 bands, 5,752 irreducible k-points): 2.2 min on 32 vCPUs (AMD EPYC).", "Together these used 21 vCPU-hours."]}}